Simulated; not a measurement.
{"formula": "Rb3NaIrO6", "space_group": "R-3c", "property": "magnetic ground state among collinear orders", "method": {"name": "r²SCAN", "program": "dft", "known_error": "On insulators without a U in our tests, it told rightly whether a magnet has a net moment or is an antiferromagnet in 124 of 135, missed measured ordered moments by 0.4 μB on average, and gave an order to 9 of 22 that really have none. Its competing phases and elements may have used any of our builds. Put on one zero, their energies agreed within 0.13 meV per atom in nine of ten, but about one magnetic run in fifty ended in another state."}, "notes": ["The moments are spins alone, and a site's is that within a sphere whose radius is about 0.4 of its atom's shortest bond. That holds only a third to three quarters of a 4d or 5d ion's spin.", "The values with spin–orbit coupling rest on a further run, with no atom moved and the spins started along c. All the others leave it out.", "The magnetic orders were compared without spin–orbit coupling, which is strong on Ir, and can change which is lowest."], "caution": "Some of these results are doubtful; see the notes after them.", "values": {"magnetic_order": "antiferromagnetic", "kind_of_order_is_decided_in_this_method": true, "net_moment_μB_per_formula_unit": 0.0, "site_moments_μB": {"Ir": [0.34, -0.34], "O": [0.06, -0.06]}, "with_spin_orbit": {"sizes_of_spin_moments_μB": {"Ir": 0.27}}, "without_it_on_the_same_k_points": {"sizes_of_spin_moments_μB": {"Ir": 0.34}}, "list_of_orders": [{"order": "the ground state's order (spins opposed in all of the Ir–Ir pairs at 5.90 Å, 1/3 at 6.44 Å and 2/3 at 7.29 Å)", "energy_meV_per_magnetic_atom": -8.0}, {"order": "spins opposed in all of the Ir–Ir pairs at 5.90 Å, all at 6.44 Å and none at 7.29 Å", "energy_meV_per_magnetic_atom": -7.7}, {"order": "spins opposed in half of the Ir–Ir pairs at 5.90 Å, half at 6.44 Å and 1/3 at 7.29 Å", "energy_meV_per_magnetic_atom": -0.4}, {"order": "spins opposed in half of the Ir–Ir pairs at 5.90 Å, half at 6.44 Å and all at 7.29 Å", "energy_meV_per_magnetic_atom": -0.2}, {"order": "parallel spins", "energy_meV_per_magnetic_atom": 0}]}, "structure": {"cell": {"a": 10.627, "c": 11.798}, "sites": [["Rb", "18e", 0.3543, 0, 0.25], ["Na", "6a", 0, 0, 0.25], ["Ir", "6b", 0, 0, 0], ["O", "36f", 0.0144, 0.1499, 0.4071]], "relaxed_in": "r²SCAN", "starting_structure": "a guess, made by putting other elements into another crystal's structure, and relaxing or resizing it with learned potentials"}, "ground_state": {"method": "r²SCAN", "program": "dft", "energy_above_hull_meV_per_atom": 22}, "notes_on_the_results": {"notes": ["By their coarse meshes of k-points, the list's energies can be several meV off.", "Spins are opposed in all of the Ir–Ir pairs at 5.90 Å and in 1/3 at 6.44 Å. The spins form alternating (012) layers, 5.0 Å apart.", "This is the lowest state found from nine collinear starts. The list's distances and energies, per Ir, are from rougher runs with fewer k-points, on the structure relaxed from parallel spins. With the full k-points, and relaxed only where that promised a gain, this state lies 7.7 meV per Ir below parallel spins. Relaxing this order promised next to no gain, so its structure is the one to which the parallel start relaxed. The list leaves out further states, from +5.4 up.", "Without a U, the gap in r²SCAN of a compound with moments on an open d shell can be several times too narrow."]}}